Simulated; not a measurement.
{"series": "Diffusion of Mg in place of Al, with one Al vacancy, along grain boundaries of RhAl (CsCl type)", "what_changes": "the boundary", "about": "These values are gathered from the members' own records, and the series may have further members that aren't given here. A pair of members is compared in the methods that have both. The methods disagree on it if two put it in opposite orders, each by more than any stated margin, and it's otherwise too close to tell if one is within that margin. Signs are counted likewise. A percentage is null where the mean size is within the margin. Agreement between methods doesn't show that they're right.", "quantities": [{"quantity": "migration barrier in the easiest direction, in eV", "methods_and_checks": ["r²SCAN forms and saddles in the DFT code, from a learned potential's search, with the other methods as single points on those structures, scaled to their own lattices. They're at 0 K, with one defect in a small periodic cell. Each migration barrier counts from the lowest state in its own cell, so a boundary that binds the mover can have a higher one than the crystal and still carry more. A migration barrier leaves out the cost of forming the defect. Antisites weren't sought beside a guest, while one of the host's own defects stands for any small group that was found with that atom less or more. Too few measurements could be compared to pass or fail our migration barriers in conducting compounds. The mean error of r²SCAN was 1.56 eV for 3 loosely measured activation energies of guests in films of TiN (205% of their size, with all of ours too high). Such measurements disagree widely, and a film may have open gaps between its grains."], "members": [{"member": "Σ3 (112)[1-10] symmetric tilt boundary", "r²SCAN": 2.23, "PBEsol": 2.19, "RPBE": 2.01}, {"member": "Σ5 (310)[001] symmetric tilt boundary", "r²SCAN": 1.68, "PBEsol": 1.66, "RPBE": 1.56}, {"member": "Σ3 (111)[1-10] symmetric tilt boundary", "r²SCAN": 2.68, "PBEsol": 2.71, "RPBE": 2.46}], "agreement": {"margin": 0.05, "all methods": {"on_each_member's_sign": {"agree": 3, "disagree": 0}, "on_each_pair's_order": {"agree": 3, "disagree": 0}}, "PBEsol against r²SCAN": {"on_each_member's_sign": {"agree": 3, "disagree": 0}, "on_each_pair's_order": {"agree": 3, "disagree": 0}, "mean_difference": -0.01, "mean_absolute_difference_as_percent_of_the_mean_size": 1.4, "mean_absolute_difference_in_changes_between_members_as_percent_of_their_mean_size": 7.0}, "RPBE against r²SCAN": {"on_each_member's_sign": {"agree": 3, "disagree": 0}, "on_each_pair's_order": {"agree": 3, "disagree": 0}, "mean_difference": -0.187, "mean_absolute_difference_as_percent_of_the_mean_size": 8.5, "mean_absolute_difference_in_changes_between_members_as_percent_of_their_mean_size": 10.0}}}, {"quantity": "segregation energy of the lowest state, in eV (negative where it's bound)", "methods_and_checks": ["r²SCAN forms and saddles in the DFT code, from a learned potential's search, with the other methods as single points on those structures, scaled to their own lattices. They're at 0 K, with one defect in a small periodic cell. Each migration barrier counts from the lowest state in its own cell, so a boundary that binds the mover can have a higher one than the crystal and still carry more. A migration barrier leaves out the cost of forming the defect. Antisites weren't sought beside a guest, while one of the host's own defects stands for any small group that was found with that atom less or more. Too few measurements could be compared to pass or fail our migration barriers in conducting compounds. The mean error of r²SCAN was 1.56 eV for 3 loosely measured activation energies of guests in films of TiN (205% of their size, with all of ours too high). Such measurements disagree widely, and a film may have open gaps between its grains. The perfect crystal's energy, from which a segregation energy counts, is corrected to a cell of 432 sites, by r²SCAN's change there, in every method. "], "members": [{"member": "Σ3 (112)[1-10] symmetric tilt boundary", "r²SCAN": 0.15, "PBEsol": 0.1, "RPBE": 0.12}, {"member": "Σ5 (310)[001] symmetric tilt boundary", "r²SCAN": -0.64, "PBEsol": -0.77, "RPBE": -0.63}, {"member": "Σ3 (111)[1-10] symmetric tilt boundary", "r²SCAN": -0.93, "PBEsol": -1.13, "RPBE": -0.94}], "agreement": {"margin": 0.05, "all methods": {"on_each_member's_sign": {"agree": 3, "disagree": 0}, "on_each_pair's_order": {"agree": 3, "disagree": 0}}, "PBEsol against r²SCAN": {"on_each_member's_sign": {"agree": 3, "disagree": 0}, "on_each_pair's_order": {"agree": 3, "disagree": 0}, "mean_difference": -0.127, "mean_absolute_difference_as_percent_of_the_mean_size": 22.1, "mean_absolute_difference_in_changes_between_members_as_percent_of_their_mean_size": 13.9}, "RPBE against r²SCAN": {"on_each_member's_sign": {"agree": 3, "disagree": 0}, "on_each_pair's_order": {"agree": 3, "disagree": 0}, "mean_difference": -0.01, "mean_absolute_difference_as_percent_of_the_mean_size": 2.9, "mean_absolute_difference_in_changes_between_members_as_percent_of_their_mean_size": 3.7}}}, {"quantity": "migration barrier in the easiest direction less the perfect crystal's, in eV", "methods_and_checks": ["r²SCAN forms and saddles in the DFT code, from a learned potential's search, with the other methods as single points on those structures, scaled to their own lattices. They're at 0 K, with one defect in a small periodic cell. Each migration barrier counts from the lowest state in its own cell, so a boundary that binds the mover can have a higher one than the crystal and still carry more. A migration barrier leaves out the cost of forming the defect. Antisites weren't sought beside a guest, while one of the host's own defects stands for any small group that was found with that atom less or more. Too few measurements could be compared to pass or fail our migration barriers in conducting compounds. The mean error of r²SCAN was 1.56 eV for 3 loosely measured activation energies of guests in films of TiN (205% of their size, with all of ours too high). Such measurements disagree widely, and a film may have open gaps between its grains."], "members": [{"member": "Σ3 (112)[1-10] symmetric tilt boundary", "r²SCAN": -0.05, "PBEsol": -0.02, "RPBE": -0.03}, {"member": "Σ5 (310)[001] symmetric tilt boundary", "r²SCAN": -0.6, "PBEsol": -0.55, "RPBE": -0.48}, {"member": "Σ3 (111)[1-10] symmetric tilt boundary", "r²SCAN": 0.39, "PBEsol": 0.49, "RPBE": 0.42}], "agreement": {"margin": 0.05, "all methods": {"on_each_member's_sign": {"agree": 2, "disagree": 0, "too_close_to_tell": 1}, "on_each_pair's_order": {"agree": 3, "disagree": 0}}, "PBEsol against r²SCAN": {"on_each_member's_sign": {"agree": 2, "disagree": 0, "too_close_to_tell": 1}, "on_each_pair's_order": {"agree": 3, "disagree": 0}, "mean_difference": 0.06, "mean_absolute_difference_as_percent_of_the_mean_size": 17.3, "mean_absolute_difference_in_changes_between_members_as_percent_of_their_mean_size": 7.1}, "RPBE against r²SCAN": {"on_each_member's_sign": {"agree": 2, "disagree": 0, "too_close_to_tell": 1}, "on_each_pair's_order": {"agree": 3, "disagree": 0}, "mean_difference": 0.0567, "mean_absolute_difference_as_percent_of_the_mean_size": 16.3, "mean_absolute_difference_in_changes_between_members_as_percent_of_their_mean_size": 10.1}}}, {"quantity": "activation energy of that mover's dilute flux in the easiest direction less the perfect crystal's, in eV (with the segregation energy counted)", "methods_and_checks": ["r²SCAN forms and saddles in the DFT code, from a learned potential's search, with the other methods as single points on those structures, scaled to their own lattices. They're at 0 K, with one defect in a small periodic cell. Each migration barrier counts from the lowest state in its own cell, so a boundary that binds the mover can have a higher one than the crystal and still carry more. A migration barrier leaves out the cost of forming the defect. Antisites weren't sought beside a guest, while one of the host's own defects stands for any small group that was found with that atom less or more. Too few measurements could be compared to pass or fail our migration barriers in conducting compounds. The mean error of r²SCAN was 1.56 eV for 3 loosely measured activation energies of guests in films of TiN (205% of their size, with all of ours too high). Such measurements disagree widely, and a film may have open gaps between its grains. The perfect crystal's energy, from which a segregation energy counts, is corrected to a cell of 432 sites, by r²SCAN's change there, in every method. "], "members": [{"member": "Σ3 (112)[1-10] symmetric tilt boundary", "r²SCAN": 0.11, "PBEsol": 0.08, "RPBE": 0.1}, {"member": "Σ5 (310)[001] symmetric tilt boundary", "r²SCAN": -1.24, "PBEsol": -1.32, "RPBE": -1.11}, {"member": "Σ3 (111)[1-10] symmetric tilt boundary", "r²SCAN": -0.53, "PBEsol": -0.64, "RPBE": -0.52}], "agreement": {"margin": 0.05, "all methods": {"on_each_member's_sign": {"agree": 3, "disagree": 0}, "on_each_pair's_order": {"agree": 3, "disagree": 0}}, "PBEsol against r²SCAN": {"on_each_member's_sign": {"agree": 3, "disagree": 0}, "on_each_pair's_order": {"agree": 3, "disagree": 0}, "mean_difference": -0.0733, "mean_absolute_difference_as_percent_of_the_mean_size": 11.7, "mean_absolute_difference_in_changes_between_members_as_percent_of_their_mean_size": 5.9}, "RPBE against r²SCAN": {"on_each_member's_sign": {"agree": 3, "disagree": 0}, "on_each_pair's_order": {"agree": 3, "disagree": 0}, "mean_difference": 0.0433, "mean_absolute_difference_as_percent_of_the_mean_size": 8.0, "mean_absolute_difference_in_changes_between_members_as_percent_of_their_mean_size": 10.4}}}]}